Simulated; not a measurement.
{"material": "F-43m BN(110) on P4₂/m PdS(101)", "family": "junctions of semiconductors and insulators", "design": {"substrate": "PdS", "film": "BN F-43m", "fit": 1}, "method": "One abrupt interface between two stoichiometric slabs in vacuum, at 0 K, with the film strained to the substrate. Indices are on the axes of each space group's standard setting. Each crystal was relaxed beforehand in r²SCAN+rVV10 in VASP. The learned potential PET-MAD ranked its faces and endings, and with D3 chose the arrangement, and but for magnetic metals and some other magnets set the film's thinning and inner displacements and each slab's far face, which DFT holds as they are. r²SCAN+rVV10 in our DFT code (PAW, 480 eV, dipole correction) relaxed up to 6 Å on each side of the interface, and the same atoms of each slab alone, for up to three pairs of endings. The values are those of the pair with the highest work of separation less the cost of its two cuts, which is the potential's less what the bare slabs gain in DFT. Band edges are those of the unstrained bulk crystals in HSE06, plus any spin–orbit shift from r²SCAN in VASP, lined up by the atoms' potentials in each slab's middle, and followed to the interface along any field there.", "check_against_measurements": {"summary": "The valence offsets were compared with published measurements on 103 pairs, whatever face was measured, and the conduction offsets on 40, many of them derived from measured gaps. They were 0.91 and 0.93 eV off (root mean square). Half of the valence offsets were within 0.38 eV, but 19 missed by over 1 eV, and the worst by 3.9 eV. Sorted afterwards, those with a face that is said to be made neutral by a partly filled plane, or with a warning of a field, did no better than predicting no change, and those with a gap of over 6 eV were about 1.2 eV off. The work and the dipole are unchecked. About a fifth of the library was added after this comparison: most of its magnets, ordered alloys and semimetals, every crystal of over 24 atoms, and those with Pr, Nd or a noble gas.", "properties": {"valence offset": {"bar": "missed, with a mean error in a change of 0.92 eV, against a bar of 0.35 and 1.76 for predicting no change", "least_change_taken_as_resolved": "0.95 eV"}, "conduction offset": {"bar": "missed, with a mean error in a change of 0.70 eV, against a bar of 0.35 and 1.42 for predicting no change", "least_change_taken_as_resolved": "0.95 eV"}}}, "known_limit": "Our DFT code often warns that a k-mesh, which is shifted off Γ, lacks the crystal's symmetry. For 107 bulk crystals with that warning, the HSE06 gaps were within 0.1 eV of VASP's. Its effect on the slabs is untested.", "warnings": ["Nothing tests how far the two crystals would react in time, or whether this interface could be grown. Other faces, endings or oxygen contents can give very different values."], "caution": "Some of these results are doubtful; see the notes after them.", "substrate": {"formula": "PdS", "space_group": "P4_2/m", "lattice_lengths_A": [6.448, 6.448, 6.615], "face": "(101)", "cells_in_the_ending": 1, "outer_planes_before_relaxing": "PdS₂, Pd₂ at 1.0 Å, Pd₂S₂ at 2.1 Å, S₂ at 2.3 Å (the cut goes through a plane of Pd₂S₂, and leaves it partly filled, with PdS₂)", "on_the_relaxed_bare_face": "each element's outermost atom lies at a depth of 0.0 Å for S and 0.1 Å for Pd", "hse06_gap_eV": 0.88, "r2scan_rvv10_gap_without_spin_orbit_coupling_eV": 0.17, "spin_orbit_coupling_included": true, "bare_ionisation_energy_eV": 6.29, "bare_electron_affinity_eV": 5.4}, "film": {"formula": "BN", "space_group": "F-43m", "lattice_lengths_A": [3.611, 3.611, 3.611], "face": "(110)", "cells_in_the_ending": 1, "outer_planes_before_relaxing": "BN, BN at 1.3 Å, BN at 2.6 Å", "on_the_relaxed_bare_face": "each element's outermost atom lies at a depth of 0.0 Å for N and 0.2 Å for B", "note": "The lattice lengths are the unstrained crystal's, and the bare levels the strained film's.", "hse06_gap_eV": 5.79, "r2scan_rvv10_gap_without_spin_orbit_coupling_eV": 4.96, "spin_orbit_coupling_included": false, "bare_ionisation_energy_eV": 8.13, "bare_electron_affinity_eV": 2.34}, "fit": "6 cells of BN(110) on 1 of PdS(101), with [1-1-1] along [010], in 59.6 Å² and 212 atoms; the film is strained by +4.5% and +3.1% in the plane and −0.7% along its normal", "values": {"valence_offset_eV": -1.34, "conduction_offset_eV": 3.57, "work_of_separation_J_per_m2": 1.02, "shortest_distance_across_A": 1.97, "interface_dipole_eV": 0.51, "alignment": "straddling (type I), with the lower conduction edge in PdS and the higher valence edge in PdS"}, "standard_errors": {}, "definitions": {"valence_offset_eV": "The film's valence edge less the substrate's.", "conduction_offset_eV": "The film's conduction edge less the substrate's.", "work_of_separation_J_per_m2": "The energy to part the interface into two relaxed slabs, with the film still strained.", "shortest_distance_across_A": "The shortest distance between an atom of the substrate and one of the film.", "interface_dipole_eV": "How far joining raises the film's levels against the substrate's, from where a common vacuum level puts them."}, "search": ["the learned potential PET-MAD, with D3's dispersion, relaxed 64 placings of 2 pairs of endings, and has a work of separation of 1.10 J/m² for this one", "PdS ends, before relaxing and in one cell of its face, in PdS₂, Pd₂ at 1.0 Å, Pd₂S₂ at 2.1 Å, S₂ at 2.3 Å (the cut goes through a plane of Pd₂S₂, and leaves it partly filled, with PdS₂)", "BN ends, before relaxing and in one cell of its face, in BN, BN at 1.3 Å, BN at 2.6 Å"], "other_endings": ["in the same DFT with PdS ending in PdS, S at 0.3 Å, Pd₂ at 1.3 Å, PdS₂ at 2.2 Å (the cut goes through a plane of Pd₂S₂, and leaves it partly filled, with PdS), which ranks 0.42 J/m² behind: valence offset −2.31 eV, conduction offset +2.60 eV, dipole −1.05 eV and work of separation 0.60 J/m², with a bare ionisation energy of 6.87 eV for PdS and N–S nearest across (its joined cell's furthest atom, of S, moved 1.41 Å; less sure, for next to no gap in the joined cell and a rearranged joined cell)"], "bonding": "shortest distance across 1.97 Å (B–S, the film's atom first); contacts within 1.17 times their covalent radii and 0.7 Å of both atoms' shortest: B–S 3.4 per nm² at 1.97–2.02 Å, N–Pd 3.4 per nm² at 2.04–2.42 Å", "structure": {"cell_A": [[6.448, 0.0, 0.0], [0.0, 9.238, 0.0], [0.0, 0.0, 50.4]], "symbols": "Pd S S Pd Pd S S Pd Pd S S Pd Pd S S Pd Pd S S Pd Pd S S Pd Pd S S Pd Pd S S Pd Pd S S Pd Pd S S Pd Pd S S Pd Pd S S Pd Pd S S Pd Pd S S Pd Pd S S Pd Pd S S Pd Pd S S Pd Pd S S Pd Pd S S Pd Pd S S Pd B N B N B N B N B N B N B N B N B N B N B N B N B N B N B N B N B N B N B N B N B N B N B N B N B N B N B N B N B N B N B N B N B N B N B N B N B N B N B N B N B N B N B N B N B N B N B N B N B N B N B N B N B N B N B N B N B N B N B N B N B N B N B N B N B N B N", "substrate_atoms": 80, "positions_from_the_learned_potential_A": [[1.66, 7.71, 6.91], [1.9, 0.77, 6.85], [1.38, 5.47, 6.89], [0.05, 1.61, 7.94], [3.03, 4.19, 7.92], [5.17, 7.11, 8.56], [4.44, 2.47, 8.64], [3.27, 0.49, 8.75], [6.4, 5.14, 8.72], [2.02, 7.82, 9.1], [1.23, 3.23, 8.98], [3.46, 6.21, 9.93], [6.43, 8.53, 9.98], [5.22, 4.88, 10.71], [4.45, 0.27, 10.75], [4.76, 2.59, 10.97], [1.67, 2.89, 11.25], [1.99, 5.21, 11.47], [1.25, 0.6, 11.49], [0.0, 6.16, 12.26], [3.02, 8.5, 12.3], [5.2, 2.31, 13.25], [4.46, 6.93, 13.25], [3.22, 4.97, 13.42], [0.0, 0.36, 13.42], [1.98, 3.02, 13.58], [1.25, 7.64, 13.59], [3.43, 1.45, 14.54], [0.0, 3.79, 14.57], [5.2, 0.14, 15.36], [4.46, 4.76, 15.37], [4.79, 7.08, 15.58], [1.66, 7.37, 15.87], [1.98, 0.45, 16.08], [1.25, 5.08, 16.09], [0.0, 1.42, 16.88], [3.02, 3.76, 16.91], [5.2, 6.81, 17.86], [4.46, 2.19, 17.87], [3.22, 0.24, 18.03], [0.0, 4.86, 18.03], [1.98, 7.52, 18.2], [1.25, 2.91, 18.2], [3.43, 5.95, 19.15], [0.0, 8.29, 19.19], [5.2, 4.64, 19.98], [4.46, 0.02, 19.98], [4.79, 2.35, 20.2], [1.66, 2.63, 20.49], [1.98, 4.95, 20.7], [1.25, 0.34, 20.71], [0.0, 5.92, 21.5], [3.02, 8.27, 21.53], [5.2, 2.07, 22.48], [4.46, 6.69, 22.49], [3.22, 4.74, 22.65], [0.0, 0.12, 22.65], [1.98, 2.78, 22.82], [1.25, 7.41, 22.82], [3.43, 1.21, 23.77], [0.0, 3.55, 23.81], [5.21, 9.11, 24.56], [4.46, 4.53, 24.58], [4.8, 6.84, 24.81], [1.65, 7.12, 25.13], [2.01, 0.19, 25.33], [1.2, 4.85, 25.37], [0.03, 1.22, 25.99], [2.98, 3.54, 26.09], [5.22, 6.51, 27.1], [4.42, 1.9, 26.82], [3.18, 9.22, 27.29], [0.04, 4.6, 27.35], [2.01, 7.24, 27.47], [1.27, 2.62, 27.44], [3.39, 5.59, 28.25], [0.06, 7.76, 28.6], [4.98, 4.2, 29.18], [4.64, 8.86, 29.17], [4.72, 1.99, 29.02], [2.14, 3.43, 43.35], [2.84, 4.73, 43.55], [2.25, 5.58, 42.39], [0.66, 5.55, 42.38], [0.1, 6.35, 41.04], [2.79, 4.81, 41.05], [2.25, 5.57, 39.8], [0.64, 5.58, 39.8], [2.25, 3.26, 38.53], [2.79, 4.81, 38.53], [2.25, 5.57, 37.26], [0.64, 5.58, 37.26], [0.1, 6.34, 35.99], [2.79, 4.81, 35.99], [2.25, 5.57, 34.73], [0.64, 5.58, 34.73], [0.1, 6.35, 33.49], [2.79, 4.81, 33.46], [2.26, 5.57, 32.12], [0.66, 5.56, 32.16], [6.43, 6.49, 31.19], [2.82, 4.74, 30.95], [2.14, 8.04, 43.35], [2.84, 0.11, 43.55], [2.25, 0.96, 42.39], [0.66, 0.93, 42.38], [0.1, 1.73, 41.04], [2.79, 0.19, 41.05], [2.25, 0.95, 39.8], [0.64, 0.96, 39.8], [2.25, 7.88, 38.53], [2.79, 0.19, 38.53], [2.25, 0.95, 37.26], [0.64, 0.96, 37.26], [0.1, 1.72, 35.99], [2.79, 0.19, 35.99], [2.25, 0.95, 34.73], [0.64, 0.96, 34.73], [0.1, 1.73, 33.5], [2.79, 0.19, 33.48], [2.25, 0.95, 32.16], [0.65, 0.93, 32.17], [0.02, 1.9, 31.21], [2.78, 0.12, 31.03], [4.29, 4.97, 43.35], [4.99, 6.27, 43.55], [4.4, 7.12, 42.39], [2.81, 7.09, 42.38], [2.25, 7.89, 41.04], [4.94, 6.35, 41.05], [4.4, 7.11, 39.8], [2.79, 7.12, 39.8], [4.4, 4.8, 38.53], [4.94, 6.35, 38.53], [4.4, 7.11, 37.26], [2.79, 7.12, 37.26], [2.25, 7.88, 35.99], [4.94, 6.35, 35.99], [4.4, 7.11, 34.73], [2.79, 7.12, 34.73], [2.25, 7.89, 33.48], [4.94, 6.35, 33.48], [4.41, 7.11, 32.16], [2.81, 7.09, 32.14], [2.14, 8.06, 31.18], [5.0, 6.3, 31.01], [4.29, 0.35, 43.35], [4.99, 1.65, 43.55], [4.4, 2.5, 42.39], [2.81, 2.47, 42.38], [2.25, 3.27, 41.04], [4.94, 1.73, 41.05], [4.4, 2.49, 39.8], [2.79, 2.5, 39.8], [4.4, 0.18, 38.53], [4.94, 1.73, 38.53], [4.4, 2.49, 37.26], [2.79, 2.5, 37.26], [2.25, 3.26, 35.99], [4.94, 1.73, 35.99], [4.4, 2.49, 34.73], [2.79, 2.5, 34.73], [2.25, 3.28, 33.48], [4.94, 1.73, 33.48], [4.4, 2.52, 32.19], [2.81, 2.48, 32.16], [2.14, 3.44, 31.17], [4.99, 1.68, 31.04], [6.44, 6.5, 43.35], [0.69, 7.81, 43.55], [0.1, 8.66, 42.39], [4.96, 8.63, 42.38], [4.4, 0.19, 41.04], [0.64, 7.89, 41.05], [0.1, 8.65, 39.8], [4.94, 8.66, 39.8], [0.1, 6.34, 38.53], [0.64, 7.89, 38.53], [0.1, 8.65, 37.26], [4.94, 8.66, 37.26], [4.4, 0.18, 35.99], [0.64, 7.89, 35.99], [0.1, 8.65, 34.73], [4.94, 8.66, 34.73], [4.4, 0.18, 33.47], [0.64, 7.89, 33.46], [0.07, 8.66, 32.16], [4.95, 8.63, 32.18], [4.31, 0.21, 30.99], [0.68, 7.82, 30.94], [6.44, 1.89, 43.35], [0.69, 3.19, 43.55], [0.1, 4.04, 42.39], [4.96, 4.01, 42.38], [4.4, 4.81, 41.04], [0.64, 3.27, 41.05], [0.1, 4.03, 39.8], [4.94, 4.04, 39.8], [0.1, 1.72, 38.53], [0.64, 3.27, 38.53], [0.1, 4.03, 37.26], [4.94, 4.04, 37.26], [4.4, 4.8, 35.99], [0.64, 3.27, 35.99], [0.1, 4.03, 34.73], [4.94, 4.04, 34.73], [4.41, 4.8, 33.46], [0.64, 3.27, 33.48], [0.09, 4.04, 32.16], [4.96, 4.02, 32.18], [4.39, 4.88, 30.96], [0.7, 3.19, 31.0]], "relaxed_positions_A": [[1.66, 7.71, 6.91], [1.9, 0.77, 6.85], [1.38, 5.47, 6.89], [0.05, 1.61, 7.94], [3.03, 4.19, 7.92], [5.17, 7.11, 8.56], [4.44, 2.47, 8.64], [3.27, 0.49, 8.75], [6.4, 5.14, 8.72], [2.02, 7.82, 9.1], [1.23, 3.23, 8.98], [3.46, 6.21, 9.93], [6.43, 8.53, 9.98], [5.22, 4.88, 10.71], [4.45, 0.27, 10.75], [4.76, 2.59, 10.97], [1.67, 2.89, 11.25], [1.99, 5.21, 11.47], [1.25, 0.6, 11.49], [0.0, 6.16, 12.26], [3.02, 8.5, 12.3], [5.2, 2.31, 13.25], [4.46, 6.93, 13.25], [3.22, 4.97, 13.42], [0.0, 0.36, 13.42], [1.98, 3.02, 13.58], [1.25, 7.64, 13.59], [3.43, 1.45, 14.54], [0.0, 3.79, 14.57], [5.2, 0.14, 15.36], [4.46, 4.76, 15.37], [4.79, 7.08, 15.58], [1.66, 7.37, 15.87], [1.98, 0.45, 16.08], [1.25, 5.08, 16.09], [0.0, 1.42, 16.88], [3.02, 3.76, 16.91], [5.2, 6.81, 17.86], [4.46, 2.19, 17.87], [3.22, 0.24, 18.03], [0.0, 4.86, 18.03], [1.98, 7.52, 18.2], [1.25, 2.91, 18.2], [3.43, 5.95, 19.15], [0.0, 8.29, 19.19], [5.2, 4.64, 19.98], [4.46, 0.02, 19.98], [4.79, 2.35, 20.2], [1.66, 2.63, 20.49], [1.98, 4.95, 20.7], [1.25, 0.34, 20.71], [0.0, 5.92, 21.5], [3.02, 8.27, 21.53], [5.2, 2.07, 22.48], [4.46, 6.69, 22.49], [3.22, 4.74, 22.65], [0.0, 0.12, 22.65], [1.98, 2.78, 22.82], [1.25, 7.41, 22.82], [3.43, 1.21, 23.77], [0.0, 3.55, 23.81], [5.2, 9.12, 24.57], [4.47, 4.53, 24.59], [4.79, 6.85, 24.82], [1.63, 7.12, 25.13], [1.99, 0.2, 25.32], [1.19, 4.85, 25.37], [0.02, 1.24, 26.0], [2.97, 3.54, 26.08], [5.23, 6.55, 27.12], [4.4, 1.91, 26.83], [3.16, 9.22, 27.28], [0.06, 4.63, 27.37], [2.0, 7.22, 27.47], [1.27, 2.64, 27.45], [3.4, 5.6, 28.25], [0.06, 7.8, 28.6], [4.98, 4.22, 29.16], [4.63, 8.9, 29.15], [4.75, 2.0, 29.02], [2.15, 3.44, 43.35], [2.85, 4.74, 43.55], [2.26, 5.59, 42.39], [0.67, 5.56, 42.38], [0.11, 6.36, 41.04], [2.8, 4.82, 41.06], [2.26, 5.58, 39.8], [0.65, 5.59, 39.8], [2.26, 3.27, 38.53], [2.8, 4.82, 38.53], [2.26, 5.58, 37.27], [0.65, 5.59, 37.27], [0.11, 6.35, 36.0], [2.8, 4.82, 36.0], [2.26, 5.58, 34.73], [0.65, 5.59, 34.73], [0.1, 6.36, 33.48], [2.8, 4.82, 33.46], [2.26, 5.59, 32.12], [0.66, 5.57, 32.15], [6.44, 6.5, 31.16], [2.82, 4.76, 30.94], [2.15, 8.05, 43.35], [2.85, 0.12, 43.55], [2.26, 0.97, 42.39], [0.67, 0.94, 42.38], [0.11, 1.74, 41.04], [2.8, 0.2, 41.06], [2.26, 0.96, 39.8], [0.65, 0.97, 39.8], [2.26, 7.89, 38.53], [2.8, 0.2, 38.53], [2.26, 0.96, 37.27], [0.65, 0.97, 37.27], [0.11, 1.73, 36.0], [2.8, 0.2, 36.0], [2.26, 0.96, 34.73], [0.65, 0.97, 34.73], [0.1, 1.75, 33.49], [2.8, 0.2, 33.48], [2.25, 0.97, 32.17], [0.66, 0.95, 32.17], [0.04, 1.9, 31.2], [2.78, 0.15, 31.02], [4.3, 4.97, 43.35], [5.0, 6.28, 43.55], [4.41, 7.13, 42.39], [2.82, 7.1, 42.38], [2.26, 7.9, 41.04], [4.95, 6.36, 41.06], [4.41, 7.12, 39.8], [2.8, 7.13, 39.8], [4.41, 4.81, 38.53], [4.95, 6.36, 38.53], [4.41, 7.12, 37.27], [2.8, 7.13, 37.27], [2.26, 7.89, 36.0], [4.95, 6.36, 36.0], [4.41, 7.12, 34.73], [2.8, 7.13, 34.73], [2.26, 7.9, 33.48], [4.95, 6.36, 33.48], [4.42, 7.13, 32.15], [2.81, 7.11, 32.14], [2.16, 8.07, 31.17], [5.01, 6.32, 31.0], [4.3, 0.36, 43.35], [5.0, 1.66, 43.55], [4.41, 2.51, 42.39], [2.82, 2.48, 42.38], [2.26, 3.28, 41.04], [4.95, 1.74, 41.06], [4.41, 2.5, 39.8], [2.8, 2.51, 39.8], [4.41, 0.19, 38.53], [4.95, 1.74, 38.53], [4.41, 2.5, 37.27], [2.8, 2.51, 37.27], [2.26, 3.27, 36.0], [4.95, 1.74, 36.0], [4.41, 2.5, 34.73], [2.8, 2.51, 34.73], [2.26, 3.29, 33.48], [4.95, 1.74, 33.48], [4.41, 2.53, 32.18], [2.82, 2.5, 32.16], [2.16, 3.44, 31.15], [5.01, 1.69, 31.03], [6.45, 6.51, 43.35], [0.7, 7.82, 43.55], [0.11, 8.66, 42.39], [4.97, 8.64, 42.38], [4.41, 0.2, 41.04], [0.65, 7.9, 41.06], [0.11, 8.66, 39.8], [4.95, 8.67, 39.8], [0.11, 6.35, 38.53], [0.65, 7.9, 38.53], [0.11, 8.66, 37.27], [4.95, 8.67, 37.27], [4.41, 0.19, 36.0], [0.65, 7.9, 36.0], [0.11, 8.66, 34.73], [4.95, 8.67, 34.73], [4.41, 0.19, 33.47], [0.65, 7.9, 33.46], [0.08, 8.68, 32.15], [4.95, 8.65, 32.18], [4.31, 0.24, 31.01], [0.69, 7.83, 30.93], [6.45, 1.9, 43.35], [0.7, 3.2, 43.55], [0.11, 4.05, 42.39], [4.97, 4.02, 42.38], [4.41, 4.82, 41.04], [0.65, 3.28, 41.06], [0.11, 4.04, 39.8], [4.95, 4.05, 39.8], [0.11, 1.73, 38.53], [0.65, 3.28, 38.53], [0.11, 4.04, 37.27], [4.95, 4.05, 37.27], [4.41, 4.81, 36.0], [0.65, 3.28, 36.0], [0.11, 4.04, 34.73], [4.95, 4.05, 34.73], [4.42, 4.82, 33.46], [0.65, 3.29, 33.48], [0.1, 4.06, 32.15], [4.96, 4.04, 32.17], [4.39, 4.91, 30.97], [0.71, 3.19, 31.0]], "largest_force_eV_per_A": 0.198}, "notes_on_the_results": {"warnings": ["PdS's bare levels, and so the dipole, are those of its partly filled plane, and may be far from a real surface's. So may the line-up, where the crystals hardly bond."]}, "run_times": ["structure search with the learned potential PET-MAD and D3 (212 atoms): 1,039 s on 16 vCPUs (AMD EPYC).", "r²SCAN+rVV10 potentials and edges of a bulk crystal in our DFT code, 2 runs (2 to 16 atoms): 5 to 8 s each on 16 vCPUs (AMD EPYC, Intel Xeon).", "HSE06 band edges of a bulk crystal in our DFT code, 2 runs (2 to 16 atoms): 6 to 10 s each on 16 vCPUs (AMD EPYC).", "r²SCAN+rVV10 relaxation of a slab in our DFT code, 5 runs (80 to 212 atoms): 185 to 2,465 s each on 16 vCPUs (AMD EPYC).", "r²SCAN+rVV10 single point of a slab in our DFT code, 5 runs (80 to 212 atoms): 32 to 273 s each on 16 vCPUs (AMD EPYC, Intel Xeon)."]}